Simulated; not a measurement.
{"property": "segregation of a dopant, solute or vacancy to a planar fault", "host": "CdTe", "host_structure": "zinc-blende", "fault": "intrinsic stacking fault on (1 1 1)", "guest": "F on a site of Te, at a charge of +1", "series": ["Guests on sites of Te at the intrinsic stacking fault on (1 1 1) in zinc-blende CdTe"], "definition": "A segregation energy is that of the cell with the guest at a site, less that with it at the reference, 8.1 Å from the fault's middle. A negative one means that the fault binds the guest. The cell has a uniform background of opposite charge, and no free carriers. The record is for this charge alone, which needn't be the stable one. The fault is polar: in r²SCAN an electron's potential energy steps by +0.015 eV across it, as the height rises towards the cation face. So a positive guest lies 0.015 eV higher anywhere below the fault, until free carriers screen the step. Its energies are shifted to count from the crystal on the other side, with the repeated cell's own field taken out. Every method takes r²SCAN's step, so they agree more than they otherwise would.", "method": "r²SCAN, with plane waves and PAW, in a fixed periodic cell of 120 sites, in which the faults lie 19 Å apart and the guest 16.1 Å from its images. The learned potential PET-MAD, which knows no charge, relaxed 20 starts, with the guest or its neighbours pushed off each site. r²SCAN relaxed every atom, from each ideal site and from a form off it, and from six pushes of the guest or a neighbour, shaken and without symmetry. The plane waves faded out smoothly about a cutoff of 570 eV, with Gaussian smearing of 0.01 eV, and energies are taken to zero width. The k-mesh was 2×2×1, shifted off Γ. The DFT code's search for lower electronic states ran on each final structure, and included magnetic ones. HSE06 and PBEsol repeated the main sites as single points on r²SCAN's structures, at 510 and 510 eV. The structures were scaled by 0.990 for PBEsol, which brings the pure host to that functional's own volume. There is no spin–orbit coupling, and no vibration or temperature. Neighbours are listed out to 3.46 Å, or to 1.22 times the nearest one's distance if that is more.", "known_errors": "No segregation energy has been checked against a measurement. Wider or longer cells moved ten guests' energies by 0.003 eV (3%) on average, and at most by 0.019. A search with about three times the starts, and harder shakes, changed one of 32 cases drawn at random by over 0.01 eV: an interstitial H, by 0.08. None of those guests had a lone pair.", "segregation_energy_on_the_site_nearest_the_fault's_middle_eV": {"r2SCAN": -0.013, "HSE06": -0.011, "PBEsol": -0.017}, "agreement": "The methods agree on the sign. They span 0.006, or 44% of their mean size.", "lowest_site_near_the_fault": {"height_ang": 3.32, "segregation_energy_eV": {"r2SCAN": -0.018, "HSE06": -0.021, "PBEsol": -0.02}}, "sites": [{"height_ang": -0.48, "segregation_energy_eV": {"r2SCAN": -0.013, "HSE06": -0.011, "PBEsol": -0.017}, "r2SCAN": {"without_the_guest": {"stacking": "hexagonal", "neighbours_ang": "4 Cd at 2.842", "bader_charge_e": -0.63}, "neighbours_ang": "2 Cd at 2.210", "move_off_the_site_ang": 0.88, "bader_charge_e": -0.79, "gap_on_a_mesh_that_misses_the_band_edges_eV": 2.09}}, {"height_ang": 3.32, "segregation_energy_eV": {"r2SCAN": -0.018, "HSE06": -0.021, "PBEsol": -0.02}, "r2SCAN": {"without_the_guest": {"stacking": "hexagonal", "neighbours_ang": "4 Cd at 2.841", "bader_charge_e": -0.62}, "neighbours_ang": "2 Cd at 2.210", "move_off_the_site_ang": 0.93, "bader_charge_e": -0.79, "gap_on_a_mesh_that_misses_the_band_edges_eV": 2.07}}, {"height_ang": -4.27, "segregation_energy_eV": {"r2SCAN": 0.012}, "r2SCAN": {"without_the_guest": {"stacking": "cubic", "neighbours_ang": "4 Cd at 2.841", "bader_charge_e": -0.62}, "neighbours_ang": "2 Cd at 2.211", "move_off_the_site_ang": 0.95, "bader_charge_e": -0.79, "gap_on_a_mesh_that_misses_the_band_edges_eV": 2.02}}, {"height_ang": 7.11, "segregation_energy_eV": {"r2SCAN": -0.006}, "r2SCAN": {"without_the_guest": {"stacking": "cubic", "neighbours_ang": "4 Cd at 2.839", "bader_charge_e": -0.62}, "neighbours_ang": "2 Cd at 2.209", "move_off_the_site_ang": 0.94, "bader_charge_e": -0.79, "gap_on_a_mesh_that_misses_the_band_edges_eV": 2.02}}, {"height_ang": -8.06, "role": "the reference", "stands_at_eV": 0.015, "r2SCAN": {"without_the_guest": {"stacking": "cubic", "neighbours_ang": "4 Cd at 2.839", "bader_charge_e": -0.62}, "neighbours_ang": "2 Cd at 2.210", "move_off_the_site_ang": 0.91, "bader_charge_e": -0.79, "gap_on_a_mesh_that_misses_the_band_edges_eV": 2.02}}], "clean_fault_r2SCAN": {"energy_mJ_per_m2": 9.3, "expansion_along_the_normal_ang": 0.017, "volume_for_each_site_ang3": 35.28}, "perfect_crystal_r2SCAN": {"space_group": "F-43m (216)", "unstrained_cell_to_which_the_indices_refer": {"a_ang": 6.558, "b_ang": 6.558, "c_ang": 6.558, "alpha": 90.0, "beta": 90.0, "gamma": 90.0}, "bulk_modulus_at_fixed_shape_and_sites_GPa": 40, "unstrained_gap_eV": 1.17}, "structures_r2SCAN": {"about": "The atoms are those nearest the guest, in Å from it, with z along the fault's normal.", "cell_ang": [[13.911, -8.031, 0.0], [0.0, 16.063, 0.0], [0.0, 0.0, 18.946]], "at_a_height_of_-0.48_ang": ["F 0.000 0.000 0.000", "Cd 0.001 -1.862 1.188", "Cd 0.001 0.501 -2.153", "Te 0.001 -2.071 -3.283", "Te -2.347 -3.259 0.472", "Te 2.349 -3.258 0.471", "Cd -2.846 2.345 1.664", "Cd 2.848 2.344 1.665", "Te -2.237 1.976 -3.165", "Te 2.239 1.975 -3.165", "Te 0.001 -1.891 4.088", "Cd -2.364 -3.351 -2.370", "Cd 2.366 -3.350 -2.370", "Te -4.695 0.672 0.480", "Te 4.697 0.672 0.480"], "at_the_reference": ["F 0.000 0.000 0.000", "Cd 1.592 -0.919 1.224", "Cd -0.451 0.260 -2.149", "Te 3.979 0.399 0.488", "Te 1.644 -3.645 0.488", "Te 1.720 1.702 -3.233", "Te -0.614 -2.340 -3.233", "Cd -3.471 -1.266 1.676", "Cd -0.639 3.640 1.676", "Te -2.807 1.621 -3.120", "Te 1.596 -0.921 4.114", "Cd 4.062 0.373 -2.348", "Cd 1.708 -3.704 -2.348", "Te 1.734 4.407 0.492", "Te -2.949 -3.705 0.492"]}, "run_times": ["r²SCAN relaxation of the perfect crystal, in the DFT code (2 atoms): 9 s on 8 vCPUs (AMD EPYC).", "r²SCAN relaxation of a fault, with single points of it and of the perfect crystal, in the DFT code, 2 runs (10 to 28 atoms): 30 to 155 s each on 16 vCPUs (AMD EPYC).", "a search of a guest's sites and forms on the learned potential PET-MAD (120 atoms): 58 s on 16 vCPUs (AMD EPYC).", "r²SCAN runs of the wide cell without a guest, in the DFT code, 2 runs (120 atoms): 67 to 125 s each on 16 vCPUs (AMD EPYC, Intel Xeon 6975P-C).", "r²SCAN relaxation and single point of a guest at one site, in the DFT code, 40 runs (120 atoms): 398 to 2,125 s each on 16 vCPUs (AMD EPYC, Intel Xeon).", "HSE06 single points on r²SCAN's structures, in the DFT code (120 atoms): 124 s on one H100.", "PBEsol search for the perfect crystal's volume, in the DFT code (2 atoms): 4 s on 8 vCPUs (AMD EPYC).", "PBEsol single points on r²SCAN's structures, in the DFT code, 3 runs (120 atoms): 192 to 248 s each on 16 vCPUs (AMD EPYC, Intel Xeon)."]}